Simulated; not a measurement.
{"film": "amorphous In–Zn oxide (In:Zn = 1:2)", "defect": "one F in place of an O", "series": "F atoms in place of O in amorphous In–Zn oxide (In:Zn = 1:2), from site to site", "method": "Plane-wave PAW DFT in our DFT code, at the one k-point (¼, ¼, ¼) and at the film's own fixed lattice. r²SCAN found the structures, with the middle of a smooth cutoff at 330 eV in the searches and then at 540 eV. HSE06, DD-PBE0 and HISS are single points at those structures, at 510 eV. DD-PBE0 has 1/ε∞ = 0.249 of exact exchange, by the film's calculated ε∞, and HISS is a double range-separated hybrid. An even number of electrons was relaxed without spin, and then tested for a lower magnetic state in r²SCAN, but not in the hybrids. \"HSE06, relaxed\" is no single point, but has each structure converged again in HSE06. At each charge DFT relaxed starting structures about the site. Where a first round of those gave a form of the wanted sort, with an even number of electrons, a learned potential proposed more. The lowest form of that sort was taken, which needn't be the lowest in the cell. Where hops were searched, it then settled, step by step, into any lower minimum that it reaches with its charge kept, either over less than 0.2 eV or, if that minimum is no hop away, by a way no higher than its lowest hop. The film wasn't annealed about it. At +1 it's the ion F⁻ at the chosen O's site, or within 2.5 Å of it. At −1, r²SCAN searched for a form that traps two further electrons on metals, of which one lies within 4.2 Å of that site or of the ion. Where there is none, or the level (+1/−1) lies over the conduction edge, it's a shallow donor as far as this search shows, and any such trap is at most metastable. Its starts had the ion at or beside its site, so that form and level are for an ion that has had no time to diffuse away. Parting into a neutral vacancy and a distant ion is often lower, and is estimated apart, where both were calculated. That adds the vacancy's formation energy to that of the added ion that is its cell's lowest in r²SCAN, with no interaction or barrier. Charge 0 wasn't searched, since all three traps of one electron that we tested gave it to the band in a larger cell. A hop moves the defect by over 1.5 Å, or changes which anions are bonded to each other. It keeps its charge all the way, and in r²SCAN has a barrier back of at least 0.15 eV. Ways on which the charge leaves for a band weren't aimed at, and don't count. A move of under 2.5 Å counts only if the ion both loses a metal and gains one. Changing places with an O was hardly searched. A hop may only cross the void that it's in, and leaving that can take several times as much, so the lowest doesn't show how mobile it is. Its hops were aimed at places between the film's atoms. Most leave its own site vacant, though an O may move in. Those by way of a second vacancy, which may be far lower, weren't searched. A hop's barrier is r²SCAN's highest saddle over the start, with no zero-point energy or correction for images. Where it has several, those within 0.1 eV of that one were tested too, and some lower ones, as where its prefactor is large. Its rate adds the waiting time over any of them that lengthens the wait by a quarter or more in some method. An untested one may still be the slowest. A rate is along that one way, and counts no time in any minimum but the start. A hop's end may fall further. A single hop may be undone, so these aren't the activation energies of diffusion. Climbing-image nudged elastic bands (NEBs) ran towards the likeliest neighbouring minima. A saddle was sought at each hump, and any that converged was relaxed down both sides, until saddles, or NEBs with no hump, joined the two ends, or a few rounds had run. The lowest hops found are given, with each sort of end in turn. Rates are from harmonic transition-state theory with quantum modes and no thermal expansion, times Skodje and Truhlar's tunnelling factor for a parabolic barrier. A prefactor is one saddle's rate divided by exp(−barrier/kT), so it includes the zero-point energy, which the barrier leaves out. Every method's rate has r²SCAN's prefactor, in which any other mode within 15 cm⁻¹ of zero counts as 15. The modes are the whole cell's, at the lower cutoff. Structures and charges are r²SCAN's. A way that was still unjoined after a few rounds of NEBs was dropped, unless those put it under every joined hop, in which case more were run. In, Ga and Zn count as bonded to O, F or N within 2.65, 2.35 and 2.5 Å, and to Cl within 0.35 more. Two anions are bonded within 2.1 Å, or 2.3 with Cl. A metal's count of O leaves out an added O₂. Its bond to O is broken or made if it passes that length by 0.15 Å on both sides.", "film's_making": "The film is modelled by 7 cubic, periodic and stoichiometric cells of 156 atoms, with no surface and no hydrogen of their own. A learned potential cooled each from a melt, at 10 K/ps from 1,900 to 700 K, at no pressure. 1 more of this film's cells was dropped for beginning to crystallise. r²SCAN relaxed the cells to zero pressure, though a cube keeps a shear stress of about 1 GPa, and aged them: it put a vacancy (neutral, and +2) or a proton at each O, or a hydride beside each metal atom, relaxed, undid that and relaxed again, and kept any form that was over 0.04 eV lower with no O–O or metal–metal bond. A wider search can still find lower ones. A sputtered or ALD film isn't made so, and its structure may differ.", "known_errors": "At 14 sites of seven such defects in two compositions, r²SCAN's search was repeated with about twice the starts and paths. Two, of F and Cl in an O's place, found lower starts and hadn't ended. Of the others' 14 lowest barriers, eight stayed within 0.05 eV, and six fell, by 3 to 23%, so a lower hop is often missed. Converged again in cells four times as large, in r²SCAN at the lower cutoff, 13 barriers moved by 0.06 eV (root mean square; 4% of their mean), and one of them by about 20%. Another, which moves 26 atoms, didn't converge there. At the same structures, 94 r²SCAN barriers, none of them O₂'s, differed in VASP by 0.05 eV (root mean square; 4% of their mean), and the oxide ion's by 9%. Against the RPA at the same structures, 131 barriers of F, Cl, N₂ and the oxide ion differed by 8% in r²SCAN, 4% in HSE06, 5% in DD-PBE0 and 14% in HISS (root mean squares, over their mean of 1.3 eV). These defects' prefactors weren't tested, and nor was the harmonic approximation.", "lab_check": "We know of no measured barrier or rate that is surely this defect's, so these values are unchecked.", "cell": {"atoms": "In24 Zn48 O84", "side_Å": 12.53, "film's_density_g/cm³": 6.17}, "site": "cell 2, site 96 (In2Zn2), an O that was chosen at random, apart from its cell's others", "charges": [{"charge": "+1", "start": {"it_is": "a fluoride ion", "its_anions": [{"atom": "F", "its_metals_(and_how_many_O_each_has)": "Zn at 2.03 Å (3 O), Zn at 2.03 Å (4 O), In at 2.12 Å (4 O)", "Bader_charge_e": -0.78}]}, "search": "72 relaxations at neighbouring places, 25 NEBs and 24 saddles, some of which may be the same", "hops": [{"hop": "F moves to another place", "its_move_Å": 2.24, "its_metals": {"kept": "In", "lost": "Zn2", "gained": "Zn2"}, "from_its_site_at_the_start_and_the_end_Å": [1.1, 2.2], "an_O_ends_within_1_Å_of_where_it_was": false, "saddles_on_the_way": 2, "film's_change": {"furthest_move": "F by 2.24 Å", "move_over_0.5_Å": "1 F and 3 O", "bonds_broken": "1 In–O and 2 Zn–O", "bonds_made": "1 In–O and 2 Zn–O"}, "saddle": {"its_unstable_mode_moves_most": "F", "its_anions": [{"atom": "F", "its_metals_(and_how_many_O_each_has)": "Zn at 1.99 Å (4 O), In at 2.07 Å (4 O)", "Bader_charge_e": -0.79}], "atoms_within_3.5_Å_of_the_moving_F_xyz": "F 0.00 0.00 0.00; Zn -0.05 -0.57 1.90; In -1.19 0.07 -1.69; O 1.81 0.47 1.64; O -1.13 2.05 -1.03; O 0.41 -2.36 1.18; Zn -1.73 1.91 0.94; Zn 2.64 1.02 -0.23; O -2.03 -1.79 -1.12; O -2.21 -1.20 1.66; O 0.18 -0.56 -3.05; Zn 1.38 -2.85 -0.37; O -0.12 3.07 1.47; O 2.71 0.67 -2.09", "imaginary_wavenumber_cm⁻¹": 74}, "end": {"it_is": "a fluoride ion", "its_anions": [{"atom": "F", "its_metals_(and_how_many_O_each_has)": "Zn at 2.10 Å (3 O), Zn at 2.17 Å (3 O), In at 2.21 Å (4 O)", "Bader_charge_e": -0.8}]}, "end_over_the_start_eV": {"r²SCAN": 0.17, "HSE06": 0.11, "DD-PBE0": 0.11, "HISS": 0.05, "HSE06, relaxed": 0.11}, "barrier_eV": {"r²SCAN": 0.48, "HSE06": 0.44, "DD-PBE0": 0.44, "HISS": 0.43, "HSE06, relaxed": 0.44}, "barrier's_range_across_methods": {"eV": 0.05, "percent_of_their_mean": 10}, "zero-point_change_eV": 0.0, "rates": {"100 °C": {"prefactor_THz": 5.6, "log10_of_the_rate_per_second": {"r²SCAN": 6.3, "HSE06": 6.9, "DD-PBE0": 6.8, "HISS": 6.9, "HSE06, relaxed": 6.9}, "range_in_decades": 0.6}, "250 °C": {"prefactor_THz": 6.0, "log10_of_the_rate_per_second": {"r²SCAN": 8.2, "HSE06": 8.6, "DD-PBE0": 8.5, "HISS": 8.6, "HSE06, relaxed": 8.6}, "range_in_decades": 0.4}, "400 °C": {"prefactor_THz": 6.1, "log10_of_the_rate_per_second": {"r²SCAN": 9.2, "HSE06": 9.5, "DD-PBE0": 9.5, "HISS": 9.5, "HSE06, relaxed": 9.5}, "range_in_decades": 0.3}}}], "barriers_of_the_other_hops_that_were_found,_in_r²SCAN_at_the_lower_cutoff_eV": [1.92, 2.15], "notes": ["While its hops were searched, it settled 0.34 eV under the first search's lowest form, in r²SCAN, and they start from there."]}], "note_on_the_runs": "A run of rough relaxations has up to four, with the time of all and the steps of the longest.", "run_times": ["rough r²SCAN relaxations of a search, in our DFT code, 20 runs (156 atoms): 285 to 2,079 s each on 4 vCPUs (AMD EPYC, Intel Xeon).", "rough r²SCAN bands, with their saddles and descents, in our DFT code, 25 runs (156 atoms): 111 to 7,979 s each on 4 vCPUs (AMD EPYC, Intel Xeon).", "r²SCAN saddle search and single point, in our DFT code (156 atoms): 360 s on 8 vCPUs (Intel Xeon).", "single points in HSE06, DD-PBE0, HISS, with the search for lower states, in our DFT code, 2 runs (156 atoms): 36 to 57 s each on one H100.", "HSE06 saddle search and single point, in our DFT code (156 atoms): 26 s on one H100.", "r²SCAN relaxation and single point, in our DFT code (156 atoms): 168 s on 8 vCPUs (AMD EPYC).", "HSE06 relaxation and single point, in our DFT code (156 atoms): 31 s on one H100.", "the whole cell's rough r²SCAN force constants, by finite differences, in our DFT code, 2 runs (156 atoms): 171 to 178 s each on one H100."]}